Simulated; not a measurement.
{"material": "Pmn2₁ WTe₂(001) on F-43m BP(110)", "family": "metals on semiconductors and insulators", "design": {"substrate": "BP", "film": "WTe2", "fit": 1}, "method": "One abrupt interface between two stoichiometric slabs in vacuum, at 0 K, with the film strained to the substrate. Indices are on the axes of each space group's standard setting. Each crystal was relaxed beforehand in r²SCAN+rVV10 in VASP. The learned potential PET-MAD ranked its faces and endings, and with D3 chose the arrangement, and but for magnetic metals and some other magnets set the film's thinning and inner displacements and each slab's far face, which DFT holds as they are. r²SCAN+rVV10 in our DFT code (PAW, 480 eV, dipole correction) relaxed up to 6 Å on each side of the interface, and the same atoms of each slab alone, for up to three pairs of endings. The values are those of the pair with the highest work of separation less the cost of its two cuts, which is the potential's less what the bare slabs gain in DFT. Band edges are those of the unstrained bulk crystals in HSE06, plus any spin–orbit shift from r²SCAN in VASP, lined up by the atoms' potentials in each slab's middle, and followed to the interface along any field there.", "check_against_measurements": {"summary": "The barriers were compared with published measurements on 249 pairs, whatever face was measured and with a pair's two barriers related by its measured gap, and were 0.45 eV off for electrons and 0.53 for holes (root mean square), with the largest misses on wide gaps. Their differences between two substrates under one metal beat predicting none, though for electrons only narrowly without the gaps of over 5 eV, but those between two metals on one substrate didn't: they were 0.44 eV off against 0.38, though 70% of those measured at 0.2 eV or more had the right sign. The works were compared with those of 62 pairs, mostly from liquid drops on ceramics or glass and then raised by 28% (the median by which the solid metals' calculated surface energies exceed their liquids' measured surface tensions), and were 0.76 J/m² too high on average, most of all on nitrides, SiC and diamond, and their differences were worse than predicting none (1.04 against 0.54 J/m²). The dipole is unchecked. Where two metals' barriers were calculated to differ by 0.65 eV or more, the measured difference was typically a third of that, so a ranking of metals is the calculation's, and may not hold in real contacts. The 25 electron barriers that were calculated at 0.6 eV or less, with 1.5 eV or more for holes, were 0.5 eV too low on average. About a fifth of the library was added after this comparison: most of its magnets, ordered alloys and semimetals, every crystal of over 24 atoms, and those with Pr, Nd or a noble gas. Eleven electron barriers with those metals, seven of them Cr's, were then 0.77 eV off, or 0.43 without Cr on BN, which was 2.2 eV too low. Three more were stopped unfinished.", "properties": {"electron barrier": {"bar": "missed, with an error in a change of substrate of 0.63 eV, against a bar of 0.40 and 1.31 for predicting no change", "least_change_taken_as_resolved": "0.65 eV"}, "hole barrier": {"bar": "missed, with an error in a change of substrate of 0.80 eV, against a bar of 0.40 and 1.71 for predicting no change", "least_change_taken_as_resolved": "0.8 eV"}}, "failed": {"a barrier's change between two metals on one substrate": "an error of 0.44 eV, against a bar of 0.40 and 0.38 for predicting no change", "work of separation": "an error in a change of 1.04 J/m², against a bar of 0.45 and 0.54 for predicting no change"}}, "known_limit": "Against measurements of liquid metals on crystals with a gap, this method's works of separation did worse than predicting no change. They are those of ideal, clean faces, and can be many times the measured ones, above all on diamond, SiC and nitrides. Our DFT code often warns that a k-mesh, which is shifted off Γ, lacks the crystal's symmetry. For 107 bulk crystals with that warning, the HSE06 gaps were within 0.1 eV of VASP's. Its effect on the slabs is untested.", "warnings": ["Nothing tests how far the two crystals would react in time, or whether this interface could be grown. Other faces, endings or oxygen contents can give very different values."], "caution": "Some of these results are doubtful; see the notes after them.", "substrate": {"formula": "BP", "space_group": "F-43m", "lattice_lengths_A": [4.527, 4.527, 4.527], "face": "(110)", "cells_in_the_ending": 1, "outer_planes_before_relaxing": "BP, BP at 1.6 Å", "on_the_relaxed_bare_face": "each element's outermost atom lies at a depth of 0.0 Å for P and 0.5 Å for B", "hse06_gap_eV": 1.95, "r2scan_rvv10_gap_without_spin_orbit_coupling_eV": 1.38, "spin_orbit_coupling_included": false, "bare_ionisation_energy_eV": 6.09, "bare_electron_affinity_eV": 4.14}, "film": {"formula": "WTe2", "space_group": "Pmn2_1", "lattice_lengths_A": [3.497, 6.279, 14.387], "face": "(001)", "cells_in_the_ending": 1, "outer_planes_before_relaxing": "Te, Te at 0.6 Å, W₂ at 2.1 Å", "on_the_relaxed_bare_face": "each element's outermost atom lies at a depth of 0.0 Å for Te and 2.0 Å for W", "note": "The lattice lengths are the unstrained crystal's, and the bare levels the strained film's.", "bare_work_function_eV": 4.47}, "fit": "4 cells of WTe₂(001) on 6 of BP(110), with [010] along [1-10], in 86.9 Å² and 216 atoms; the film is strained by +1.9% and −2.9% in the plane and +1.4% along its normal", "values": {"electron_barrier_eV": 0.93, "hole_barrier_eV": 1.02, "work_of_separation_J_per_m2": 0.32, "shortest_distance_across_A": 3.53, "interface_dipole_eV": -0.6}, "standard_errors": {}, "definitions": {"electron_barrier_eV": "The substrate's conduction edge less the Fermi level.", "hole_barrier_eV": "The Fermi level less the substrate's valence edge.", "work_of_separation_J_per_m2": "The energy to part the interface into two relaxed slabs, with the film still strained.", "shortest_distance_across_A": "The shortest distance between an atom of the substrate and one of the film.", "interface_dipole_eV": "How far joining raises the film's levels against the substrate's, from where a common vacuum level puts them."}, "search": ["the learned potential PET-MAD, with D3's dispersion, relaxed 32 placings, and has a work of separation of 0.35 J/m² for this one", "BP ends, before relaxing and in one cell of its face, in BP, BP at 1.6 Å", "WTe₂ ends, before relaxing and in one cell of its face, in Te, Te at 0.6 Å, W₂ at 2.1 Å"], "other_endings": [], "bonding": "shortest distance across 3.53 Å (Te–P, the film's atom first); contacts within 1.17 times their covalent radii and 0.7 Å of both atoms' shortest: none", "structure": {"cell_A": [[6.402, 0.0, 0.0], [0.0, 13.581, 0.0], [0.0, 0.0, 50.4]], "symbols": "B P B P B P B P B P B P B P B P B P B P B P B P B P B P B P B P B P B P B P B P B P B P B P B P B P B P B P B P B P B P B P B P B P B P B P B P B P B P B P B P B P B P B P B P B P B P B P B P B P B P B P B P B P B P B P B P B P B P B P B P B P B P B P B P B P B P B P B P B P B P B P B P B P B P B P B P B P B P B P B P B P B P B P B P Te Te W W Te Te Te Te W W Te Te Te Te W W Te Te Te Te W W Te Te Te Te W W Te Te Te Te W W Te Te Te Te W W Te Te Te Te W W Te Te", "substrate_atoms": 168, "positions_from_the_learned_potential_A": [[1.6, 2.03, 7.92], [0.0, 1.09, 7.45], [0.0, 0.0, 9.17], [1.6, 3.43, 9.19], [1.6, 2.26, 10.8], [0.0, 1.13, 10.79], [0.0, 0.0, 12.4], [1.6, 3.4, 12.4], [1.6, 2.26, 14.0], [0.0, 1.13, 14.0], [0.0, 0.0, 15.6], [1.6, 3.4, 15.6], [1.6, 2.26, 17.2], [0.0, 1.13, 17.2], [0.0, 0.0, 18.8], [1.6, 3.4, 18.8], [1.6, 2.26, 20.4], [0.0, 1.13, 20.4], [0.0, 0.0, 22.0], [1.6, 3.4, 22.0], [1.6, 2.26, 23.6], [6.4, 1.13, 23.6], [6.4, 13.58, 25.19], [1.6, 3.39, 25.2], [1.6, 2.27, 26.81], [6.4, 1.16, 26.8], [0.0, 13.36, 28.08], [1.6, 3.35, 28.52], [1.6, 6.56, 7.92], [0.0, 5.61, 7.45], [0.0, 4.53, 9.17], [1.6, 7.95, 9.19], [1.6, 6.79, 10.8], [0.0, 5.66, 10.79], [0.0, 4.53, 12.4], [1.6, 7.92, 12.4], [1.6, 6.79, 14.0], [0.0, 5.66, 14.0], [0.0, 4.53, 15.6], [1.6, 7.92, 15.6], [1.6, 6.79, 17.2], [0.0, 5.66, 17.2], [0.0, 4.53, 18.8], [1.6, 7.92, 18.8], [1.6, 6.79, 20.4], [0.0, 5.66, 20.4], [0.0, 4.53, 22.0], [1.6, 7.92, 22.0], [1.6, 6.79, 23.6], [6.4, 5.66, 23.59], [6.4, 4.53, 25.19], [1.6, 7.92, 25.2], [1.6, 6.79, 26.82], [6.4, 5.68, 26.8], [6.4, 4.29, 28.08], [1.6, 7.88, 28.52], [1.6, 11.08, 7.92], [0.0, 10.14, 7.45], [0.0, 9.06, 9.17], [1.6, 12.48, 9.19], [1.6, 11.32, 10.8], [0.0, 10.18, 10.79], [0.0, 9.05, 12.4], [1.6, 12.45, 12.4], [1.6, 11.32, 14.0], [0.0, 10.19, 14.0], [0.0, 9.05, 15.6], [1.6, 12.45, 15.6], [1.6, 11.32, 17.2], [0.0, 10.19, 17.2], [0.0, 9.05, 18.8], [1.6, 12.45, 18.8], [1.6, 11.32, 20.4], [0.0, 10.19, 20.4], [0.0, 9.05, 22.0], [1.6, 12.45, 22.0], [1.6, 11.32, 23.6], [6.4, 10.19, 23.6], [6.4, 9.05, 25.19], [1.6, 12.45, 25.2], [1.6, 11.32, 26.82], [6.4, 10.22, 26.8], [6.4, 8.82, 28.07], [1.6, 12.42, 28.52], [4.8, 2.03, 7.92], [3.2, 1.09, 7.45], [3.2, 0.0, 9.17], [4.8, 3.43, 9.19], [4.8, 2.26, 10.8], [3.2, 1.13, 10.79], [3.2, 0.0, 12.4], [4.8, 3.4, 12.4], [4.8, 2.26, 14.0], [3.2, 1.13, 14.0], [3.2, 0.0, 15.6], [4.8, 3.4, 15.6], [4.8, 2.26, 17.2], [3.2, 1.13, 17.2], [3.2, 0.0, 18.8], [4.8, 3.4, 18.8], [4.8, 2.26, 20.4], [3.2, 1.13, 20.4], [3.2, 0.0, 22.0], [4.8, 3.4, 22.0], [4.8, 2.26, 23.6], [3.2, 1.13, 23.6], [3.2, 13.58, 25.19], [4.8, 3.39, 25.2], [4.8, 2.27, 26.82], [3.2, 1.17, 26.8], [3.2, 13.36, 28.08], [4.8, 3.35, 28.52], [4.8, 6.56, 7.92], [3.2, 5.61, 7.45], [3.2, 4.53, 9.17], [4.8, 7.95, 9.19], [4.8, 6.79, 10.8], [3.2, 5.66, 10.79], [3.2, 4.53, 12.4], [4.8, 7.92, 12.4], [4.8, 6.79, 14.0], [3.2, 5.66, 14.0], [3.2, 4.53, 15.6], [4.8, 7.92, 15.6], [4.8, 6.79, 17.2], [3.2, 5.66, 17.2], [3.2, 4.53, 18.8], [4.8, 7.92, 18.8], [4.8, 6.79, 20.4], [3.2, 5.66, 20.4], [3.2, 4.53, 22.0], [4.8, 7.92, 22.0], [4.8, 6.79, 23.6], [3.2, 5.66, 23.6], [3.2, 4.53, 25.19], [4.8, 7.92, 25.2], [4.8, 6.79, 26.81], [3.2, 5.68, 26.8], [3.2, 4.3, 28.1], [4.8, 7.88, 28.51], [4.8, 11.08, 7.92], [3.2, 10.14, 7.45], [3.2, 9.06, 9.17], [4.8, 12.48, 9.19], [4.8, 11.32, 10.8], [3.2, 10.18, 10.79], [3.2, 9.05, 12.4], [4.8, 12.45, 12.4], [4.8, 11.32, 14.0], [3.2, 10.19, 14.0], [3.2, 9.05, 15.6], [4.8, 12.45, 15.6], [4.8, 11.32, 17.2], [3.2, 10.19, 17.2], [3.2, 9.05, 18.8], [4.8, 12.45, 18.8], [4.8, 11.32, 20.4], [3.2, 10.19, 20.4], [3.2, 9.05, 22.0], [4.8, 12.45, 22.0], [4.8, 11.32, 23.6], [3.2, 10.19, 23.6], [3.2, 9.05, 25.19], [4.8, 12.45, 25.2], [4.8, 11.32, 26.82], [3.2, 10.21, 26.81], [3.2, 8.83, 28.09], [4.8, 12.43, 28.51], [2.45, 1.47, 42.95], [5.64, 13.36, 42.35], [3.13, 13.36, 40.97], [0.84, 1.47, 40.77], [4.73, 1.47, 39.39], [1.51, 13.36, 38.78], [5.39, 13.37, 35.71], [2.22, 1.48, 35.09], [4.72, 1.48, 33.71], [0.61, 13.37, 33.53], [3.13, 13.35, 32.15], [6.34, 1.47, 31.53], [2.45, 4.87, 42.95], [5.64, 3.17, 42.35], [3.13, 3.17, 40.97], [0.84, 4.87, 40.77], [4.73, 4.86, 39.39], [1.51, 3.17, 38.78], [5.4, 3.17, 35.69], [2.22, 4.85, 35.11], [4.72, 4.88, 33.72], [0.62, 3.17, 33.51], [3.13, 3.18, 32.14], [6.35, 4.9, 31.55], [2.45, 8.26, 42.95], [5.64, 6.57, 42.35], [3.13, 6.57, 40.97], [0.84, 8.26, 40.77], [4.73, 8.26, 39.39], [1.51, 6.57, 38.78], [5.38, 6.55, 35.74], [2.21, 8.26, 35.14], [4.72, 8.27, 33.77], [0.62, 6.56, 33.57], [3.13, 6.58, 32.16], [6.34, 8.27, 31.62], [2.45, 11.66, 42.95], [5.64, 9.97, 42.35], [3.13, 9.96, 40.97], [0.84, 11.66, 40.77], [4.73, 11.65, 39.39], [1.51, 9.96, 38.78], [5.37, 9.97, 35.75], [2.21, 11.68, 35.13], [4.72, 11.66, 33.75], [0.62, 9.97, 33.59], [3.12, 9.96, 32.17], [6.34, 11.64, 31.59]], "relaxed_positions_A": [[1.6, 2.03, 7.92], [0.0, 1.09, 7.45], [0.0, 0.0, 9.17], [1.6, 3.43, 9.19], [1.6, 2.26, 10.8], [0.0, 1.13, 10.79], [0.0, 0.0, 12.4], [1.6, 3.4, 12.4], [1.6, 2.26, 14.0], [0.0, 1.13, 14.0], [0.0, 0.0, 15.6], [1.6, 3.4, 15.6], [1.6, 2.26, 17.2], [0.0, 1.13, 17.2], [0.0, 0.0, 18.8], [1.6, 3.4, 18.8], [1.6, 2.26, 20.4], [0.0, 1.13, 20.4], [0.0, 0.0, 22.0], [1.6, 3.4, 22.0], [1.6, 2.26, 23.6], [6.4, 1.13, 23.6], [6.4, 13.57, 25.2], [1.6, 3.39, 25.21], [1.6, 2.26, 26.82], [6.4, 1.16, 26.81], [-0.0, 13.33, 28.07], [1.6, 3.33, 28.54], [1.6, 6.56, 7.92], [0.0, 5.61, 7.45], [0.0, 4.53, 9.17], [1.6, 7.95, 9.19], [1.6, 6.79, 10.8], [0.0, 5.66, 10.79], [0.0, 4.53, 12.4], [1.6, 7.92, 12.4], [1.6, 6.79, 14.0], [0.0, 5.66, 14.0], [0.0, 4.53, 15.6], [1.6, 7.92, 15.6], [1.6, 6.79, 17.2], [0.0, 5.66, 17.2], [0.0, 4.53, 18.8], [1.6, 7.92, 18.8], [1.6, 6.79, 20.4], [0.0, 5.66, 20.4], [0.0, 4.53, 22.0], [1.6, 7.92, 22.0], [1.6, 6.79, 23.6], [6.4, 5.66, 23.6], [6.4, 4.52, 25.19], [1.6, 7.92, 25.21], [1.6, 6.78, 26.81], [6.4, 5.68, 26.81], [6.4, 4.28, 28.08], [1.6, 7.84, 28.54], [1.6, 11.08, 7.92], [0.0, 10.14, 7.45], [0.0, 9.06, 9.17], [1.6, 12.48, 9.19], [1.6, 11.32, 10.8], [0.0, 10.18, 10.79], [0.0, 9.05, 12.4], [1.6, 12.45, 12.4], [1.6, 11.32, 14.0], [0.0, 10.19, 14.0], [0.0, 9.05, 15.6], [1.6, 12.45, 15.6], [1.6, 11.32, 17.2], [0.0, 10.19, 17.2], [0.0, 9.05, 18.8], [1.6, 12.45, 18.8], [1.6, 11.32, 20.4], [0.0, 10.19, 20.4], [0.0, 9.05, 22.0], [1.6, 12.45, 22.0], [1.6, 11.32, 23.6], [6.4, 10.19, 23.6], [6.4, 9.05, 25.19], [1.6, 12.44, 25.21], [1.6, 11.31, 26.82], [6.4, 10.2, 26.81], [6.4, 8.79, 28.07], [1.6, 12.39, 28.53], [4.8, 2.03, 7.92], [3.2, 1.09, 7.45], [3.2, 0.0, 9.17], [4.8, 3.43, 9.19], [4.8, 2.26, 10.8], [3.2, 1.13, 10.79], [3.2, 0.0, 12.4], [4.8, 3.4, 12.4], [4.8, 2.26, 14.0], [3.2, 1.13, 14.0], [3.2, 0.0, 15.6], [4.8, 3.4, 15.6], [4.8, 2.26, 17.2], [3.2, 1.13, 17.2], [3.2, 0.0, 18.8], [4.8, 3.4, 18.8], [4.8, 2.26, 20.4], [3.2, 1.13, 20.4], [3.2, 0.0, 22.0], [4.8, 3.4, 22.0], [4.8, 2.26, 23.6], [3.2, 1.13, 23.6], [3.2, 13.57, 25.2], [4.8, 3.39, 25.21], [4.8, 2.26, 26.81], [3.2, 1.16, 26.81], [3.2, 13.34, 28.08], [4.8, 3.33, 28.54], [4.8, 6.56, 7.92], [3.2, 5.61, 7.45], [3.2, 4.53, 9.17], [4.8, 7.95, 9.19], [4.8, 6.79, 10.8], [3.2, 5.66, 10.79], [3.2, 4.53, 12.4], [4.8, 7.92, 12.4], [4.8, 6.79, 14.0], [3.2, 5.66, 14.0], [3.2, 4.53, 15.6], [4.8, 7.92, 15.6], [4.8, 6.79, 17.2], [3.2, 5.66, 17.2], [3.2, 4.53, 18.8], [4.8, 7.92, 18.8], [4.8, 6.79, 20.4], [3.2, 5.66, 20.4], [3.2, 4.53, 22.0], [4.8, 7.92, 22.0], [4.8, 6.79, 23.6], [3.2, 5.66, 23.6], [3.2, 4.52, 25.19], [4.8, 7.92, 25.21], [4.8, 6.78, 26.81], [3.2, 5.68, 26.81], [3.2, 4.28, 28.08], [4.8, 7.85, 28.54], [4.8, 11.08, 7.92], [3.2, 10.14, 7.45], [3.2, 9.06, 9.17], [4.8, 12.48, 9.19], [4.8, 11.32, 10.8], [3.2, 10.18, 10.79], [3.2, 9.05, 12.4], [4.8, 12.45, 12.4], [4.8, 11.32, 14.0], [3.2, 10.19, 14.0], [3.2, 9.05, 15.6], [4.8, 12.45, 15.6], [4.8, 11.32, 17.2], [3.2, 10.19, 17.2], [3.2, 9.05, 18.8], [4.8, 12.45, 18.8], [4.8, 11.32, 20.4], [3.2, 10.19, 20.4], [3.2, 9.05, 22.0], [4.8, 12.45, 22.0], [4.8, 11.32, 23.6], [3.2, 10.19, 23.6], [3.2, 9.05, 25.19], [4.8, 12.44, 25.21], [4.8, 11.31, 26.81], [3.2, 10.2, 26.82], [3.2, 8.79, 28.09], [4.79, 12.39, 28.53], [2.62, 1.48, 43.02], [5.81, 13.36, 42.42], [3.3, 13.36, 41.04], [1.01, 1.48, 40.84], [4.9, 1.47, 39.47], [1.69, 13.36, 38.85], [5.36, 13.37, 35.77], [2.23, 1.48, 35.14], [4.73, 1.47, 33.75], [0.61, 13.36, 33.6], [3.11, 13.34, 32.19], [6.38, 1.45, 31.58], [2.62, 4.87, 43.02], [5.81, 3.18, 42.42], [3.3, 3.17, 41.04], [1.01, 4.87, 40.84], [4.9, 4.87, 39.47], [1.69, 3.17, 38.85], [5.38, 3.17, 35.74], [2.23, 4.85, 35.15], [4.73, 4.88, 33.76], [0.61, 3.17, 33.55], [3.12, 3.18, 32.18], [6.38, 4.9, 31.59], [2.62, 8.27, 43.02], [5.81, 6.57, 42.42], [3.3, 6.57, 41.04], [1.01, 8.27, 40.84], [4.9, 8.26, 39.47], [1.69, 6.57, 38.85], [5.36, 6.55, 35.78], [2.22, 8.25, 35.19], [4.72, 8.26, 33.81], [0.61, 6.56, 33.61], [3.11, 6.58, 32.2], [6.37, 8.29, 31.67], [2.62, 11.66, 43.02], [5.81, 9.97, 42.42], [3.3, 9.96, 41.04], [1.01, 11.66, 40.84], [4.9, 11.66, 39.47], [1.69, 9.96, 38.85], [5.34, 9.97, 35.81], [2.23, 11.68, 35.19], [4.72, 11.66, 33.8], [0.61, 9.97, 33.66], [3.1, 9.96, 32.23], [6.37, 11.63, 31.65]], "largest_force_eV_per_A": 0.044}, "notes_on_the_results": {"warnings": ["Alone, the slab of BP has states deep in its gap, as a face that isn't fully reconstructed does. Its bare levels, the dipole and the work may therefore be far from a real surface's, and so may the line-up where the crystals hardly bond.", "WTe₂ has few states at its Fermi level, which its faces, strain or doping can therefore move, and it's calculated without spin–orbit coupling."]}, "run_times": ["structure search with the learned potential PET-MAD and D3 (216 atoms): 589 s on 16 vCPUs (AMD EPYC).", "r²SCAN+rVV10 potentials and edges of a bulk crystal in our DFT code (2 atoms): 6 s on 16 vCPUs (Intel Xeon).", "HSE06 band edges of a bulk crystal in our DFT code (2 atoms): 7 s on 16 vCPUs (Intel Xeon).", "r²SCAN+rVV10 relaxation of a slab in our DFT code, 3 runs (48 to 216 atoms): 58 to 1,034 s each on 16 vCPUs (Intel Xeon).", "r²SCAN+rVV10 single point of a slab in our DFT code (216 atoms): 405 s on 60 vCPUs (AMD EPYC).", "r²SCAN+rVV10 single point of a slab in our DFT code, 2 runs (48 to 168 atoms): 106 to 408 s each on 16 vCPUs (Intel Xeon)."]}